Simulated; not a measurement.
{"series": "Pt clusters on bare tetragonal W₂N(001), of the β-Mo₂N type", "what_changes": "the number of atoms", "about": "These values are gathered from the members' own records, and the series may have further members that aren't given here. A pair of members is compared in the methods that have both. The methods disagree on it if two put it in opposite orders, each by more than any stated margin, and it's otherwise too close to tell if one is within that margin. Signs are counted likewise. A percentage is null where the mean size is within the margin. Agreement between methods doesn't show that they're right.", "quantities": [{"quantity": "binding of the last atom, against a lone adatom, in eV", "methods_and_checks": ["Slab DFT in our DFT code, on the lowest flat and heaped clusters that a search with learned potentials and DFT found. Each semilocal method relaxed those, and any hybrid's or VASP's values are single points. A positive binding is a gain. One that breaks or much stretches a bond of the slab counts as reacted, and is used only where no other was found, or where most clusters react. A cluster is heaped if an atom sits on top of others, or stands over 1.2 Å above one and clearly further from the slab, so an upright one counts. Any other is called flat, and can be tilted, puckered or even three-dimensional. Either may be a saddle. This method missed our own marks against measurements. In r²SCAN+rVV10, dimers' binding on metals had a median error of 47% (0.09 eV; always guessing the measured median gives 34%), too strong in 6 of 14, with the right sign in 10 of 11 changes over 0.1 eV. Lone atoms' binding, nearly all on metals, had a median error of 26% (0.53 eV; always guessing the measured median gives 15%), too strong in 21 of 26, with the right sign in 48 of 62 changes over 0.1 eV. Whether the flat cluster of six is the lower gave the observed wetting in 50 of 59 pairs, and wrongly said 'wets' in 9 and 'does not wet' in 0, while guessing that metals alone are wetted gets 50. No nitride, silica or passivated face was among these. The search can miss a form's lowest cluster, and the slab, its mesh or a sheet's cell can be too small. A search of twice the effort from another seed, on 25 random pairs whose surface mostly stays intact, ended over 0.1 eV lower for 8 of 129 structures and as much higher for 1 (by at most 1.2 eV, or 11% of that one's binding against free atoms). It found 6 forms that the first hadn't, and missed 3. With a denser mesh (and a metal one layer thicker) or a wider sheet, the binding per atom of 12 clusters of four against free atoms moved by at most 0.09 eV (2%). Heaped less flat moved by at most 0.11 eV (10% of its mean size), but for one case whose new search missed the lowest heap, by 2.0 eV."], "members": [{"member": "2 atoms", "note": "A reacted structure lies 1.4 eV lower in PBEsol. Its own record lists doubts.", "PBEsol": -1.33, "r²SCAN+rVV10": -1.33}, {"member": "3 atoms", "note": "Its flat form's atoms differ in height by 1.0 Å, so that form isn't a level layer. A reacted structure lies 1.0 eV lower in PBEsol. Its own record lists doubts.", "PBEsol": 0.47, "r²SCAN+rVV10": 0.5}, {"member": "4 atoms", "note": "A reacted structure lies 0.8 eV lower in PBEsol. Its own record lists doubts.", "PBEsol": 0.1, "r²SCAN+rVV10": 0.2, "RPBE": -0.03}, {"member": "5 atoms", "note": "Its own record lists doubts.", "PBEsol": 0.41, "r²SCAN+rVV10": 0.49, "RPBE": 0.27}, {"member": "6 atoms", "note": "Its own record lists doubts.", "PBEsol": -0.01, "r²SCAN+rVV10": 0.25, "RPBE": -0.01}], "agreement": {"margin": 0.05, "all methods": {"on_each_member's_sign": {"agree": 3, "disagree": 0, "too_close_to_tell": 2}, "on_each_pair's_order": {"agree": 8, "disagree": 0, "too_close_to_tell": 2}}, "r²SCAN+rVV10 against PBEsol": {"on_each_member's_sign": {"agree": 4, "disagree": 0, "too_close_to_tell": 1}, "on_each_pair's_order": {"agree": 8, "disagree": 0, "too_close_to_tell": 2}, "mean_difference": 0.094, "mean_absolute_difference_as_percent_of_the_mean_size": 20.3, "mean_absolute_difference_in_changes_between_members_as_percent_of_their_mean_size": 14.7}, "RPBE against PBEsol": {"on_each_member's_sign": {"agree": 1, "disagree": 0, "too_close_to_tell": 2}, "on_each_pair's_order": {"agree": 2, "disagree": 0, "too_close_to_tell": 1}, "mean_difference": -0.09, "mean_absolute_difference_as_percent_of_the_mean_size": 51.9, "mean_absolute_difference_in_changes_between_members_as_percent_of_their_mean_size": 33.3}}}, {"quantity": "energy per atom over the bulk metal, in eV", "methods_and_checks": ["Slab DFT in our DFT code, on the lowest flat and heaped clusters that a search with learned potentials and DFT found. Each semilocal method relaxed those, and any hybrid's or VASP's values are single points. A positive binding is a gain. One that breaks or much stretches a bond of the slab counts as reacted, and is used only where no other was found, or where most clusters react. A cluster is heaped if an atom sits on top of others, or stands over 1.2 Å above one and clearly further from the slab, so an upright one counts. Any other is called flat, and can be tilted, puckered or even three-dimensional. Either may be a saddle. This method missed our own marks against measurements. In r²SCAN+rVV10, dimers' binding on metals had a median error of 47% (0.09 eV; always guessing the measured median gives 34%), too strong in 6 of 14, with the right sign in 10 of 11 changes over 0.1 eV. Lone atoms' binding, nearly all on metals, had a median error of 26% (0.53 eV; always guessing the measured median gives 15%), too strong in 21 of 26, with the right sign in 48 of 62 changes over 0.1 eV. Whether the flat cluster of six is the lower gave the observed wetting in 50 of 59 pairs, and wrongly said 'wets' in 9 and 'does not wet' in 0, while guessing that metals alone are wetted gets 50. No nitride, silica or passivated face was among these. The search can miss a form's lowest cluster, and the slab, its mesh or a sheet's cell can be too small. A search of twice the effort from another seed, on 25 random pairs whose surface mostly stays intact, ended over 0.1 eV lower for 8 of 129 structures and as much higher for 1 (by at most 1.2 eV, or 11% of that one's binding against free atoms). It found 6 forms that the first hadn't, and missed 3. With a denser mesh (and a metal one layer thicker) or a wider sheet, the binding per atom of 12 clusters of four against free atoms moved by at most 0.09 eV (2%). Heaped less flat moved by at most 0.11 eV (10% of its mean size), but for one case whose new search missed the lowest heap, by 2.0 eV."], "members": [{"member": "2 atoms", "note": "A reacted structure lies 1.4 eV lower in PBEsol. Its own record lists doubts.", "PBEsol": 0.24, "r²SCAN+rVV10": 0.19}, {"member": "3 atoms", "note": "Its flat form's atoms differ in height by 1.0 Å, so that form isn't a level layer. A reacted structure lies 1.0 eV lower in PBEsol. Its own record lists doubts.", "PBEsol": -0.14, "r²SCAN+rVV10": -0.2, "RPBE": -0.36}, {"member": "4 atoms", "note": "A reacted structure lies 0.8 eV lower in PBEsol. Its own record lists doubts.", "PBEsol": -0.24, "r²SCAN+rVV10": -0.32, "RPBE": -0.44}, {"member": "5 atoms", "note": "Its own record lists doubts.", "PBEsol": -0.36, "r²SCAN+rVV10": -0.45, "RPBE": -0.55}, {"member": "6 atoms", "note": "Its own record lists doubts.", "PBEsol": -0.37, "r²SCAN+rVV10": -0.5, "RPBE": -0.58}], "agreement": {"margin": 0.04, "all methods": {"on_each_member's_sign": {"agree": 5, "disagree": 0}, "on_each_pair's_order": {"agree": 9, "disagree": 0, "too_close_to_tell": 1}}, "r²SCAN+rVV10 against PBEsol": {"on_each_member's_sign": {"agree": 5, "disagree": 0}, "on_each_pair's_order": {"agree": 9, "disagree": 0, "too_close_to_tell": 1}, "mean_difference": -0.082, "mean_absolute_difference_as_percent_of_the_mean_size": 30.4, "mean_absolute_difference_in_changes_between_members_as_percent_of_their_mean_size": 13.2}, "RPBE against PBEsol": {"on_each_member's_sign": {"agree": 4, "disagree": 0}, "on_each_pair's_order": {"agree": 5, "disagree": 0, "too_close_to_tell": 1}, "mean_difference": -0.205, "mean_absolute_difference_as_percent_of_the_mean_size": 73.9, "mean_absolute_difference_in_changes_between_members_as_percent_of_their_mean_size": 12.3}}}, {"quantity": "heaped less flat, for the whole cluster (positive if flat is lower), in eV", "methods_and_checks": ["Slab DFT in our DFT code, on the lowest flat and heaped clusters that a search with learned potentials and DFT found. Each semilocal method relaxed those, and any hybrid's or VASP's values are single points. A positive binding is a gain. One that breaks or much stretches a bond of the slab counts as reacted, and is used only where no other was found, or where most clusters react. A cluster is heaped if an atom sits on top of others, or stands over 1.2 Å above one and clearly further from the slab, so an upright one counts. Any other is called flat, and can be tilted, puckered or even three-dimensional. Either may be a saddle. This method missed our own marks against measurements. In r²SCAN+rVV10, dimers' binding on metals had a median error of 47% (0.09 eV; always guessing the measured median gives 34%), too strong in 6 of 14, with the right sign in 10 of 11 changes over 0.1 eV. Lone atoms' binding, nearly all on metals, had a median error of 26% (0.53 eV; always guessing the measured median gives 15%), too strong in 21 of 26, with the right sign in 48 of 62 changes over 0.1 eV. Whether the flat cluster of six is the lower gave the observed wetting in 50 of 59 pairs, and wrongly said 'wets' in 9 and 'does not wet' in 0, while guessing that metals alone are wetted gets 50. No nitride, silica or passivated face was among these. The search can miss a form's lowest cluster, and the slab, its mesh or a sheet's cell can be too small. A search of twice the effort from another seed, on 25 random pairs whose surface mostly stays intact, ended over 0.1 eV lower for 8 of 129 structures and as much higher for 1 (by at most 1.2 eV, or 11% of that one's binding against free atoms). It found 6 forms that the first hadn't, and missed 3. With a denser mesh (and a metal one layer thicker) or a wider sheet, the binding per atom of 12 clusters of four against free atoms moved by at most 0.09 eV (2%). Heaped less flat moved by at most 0.11 eV (10% of its mean size), but for one case whose new search missed the lowest heap, by 2.0 eV."], "members": [{"member": "4 atoms", "note": "A reacted structure lies 0.8 eV lower in PBEsol. Its own record lists doubts.", "PBEsol": 2.44, "r²SCAN+rVV10": 2.6, "RPBE": 1.98}, {"member": "5 atoms", "note": "Its own record lists doubts.", "PBEsol": 2.51, "r²SCAN+rVV10": 2.66, "RPBE": 2.3}, {"member": "6 atoms", "note": "Its own record lists doubts.", "PBEsol": 2.33}], "agreement": {"margin": 0.05, "all methods": {"on_each_member's_sign": {"agree": 2, "disagree": 0}, "on_each_pair's_order": {"agree": 1, "disagree": 0}}, "r²SCAN+rVV10 against PBEsol": {"on_each_member's_sign": {"agree": 2, "disagree": 0}, "on_each_pair's_order": {"agree": 1, "disagree": 0}, "mean_difference": 0.155, "mean_absolute_difference_as_percent_of_the_mean_size": 6.3, "mean_absolute_difference_in_changes_between_members_as_percent_of_their_mean_size": 14.3}, "RPBE against PBEsol": {"on_each_member's_sign": {"agree": 2, "disagree": 0}, "on_each_pair's_order": {"agree": 1, "disagree": 0}, "mean_difference": -0.335, "mean_absolute_difference_as_percent_of_the_mean_size": 13.5, "mean_absolute_difference_in_changes_between_members_as_percent_of_their_mean_size": 357.1}}}]}